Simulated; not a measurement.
{"property": "energy of slip along a plane", "host": "InSb", "host_structure": "zinc-blende", "slip": "slip by 1/2[1 -1 0] on (1 1 1), in the shuffle set", "condition": "−3% of normal strain", "series": ["The slip by 1/2[1 -1 0] on (1 1 1), in the shuffle set in zinc-blende InSb, by normal strain"], "definition": "It's the generalised stacking-fault energy: the excess over the perfect crystal, for each unit of area, as the crystal above a plane slips on that below. Its highest value is the unstable fault energy, and isn't a dislocation's Peierls barrier. On the straight path the atoms and the cell relax only along the normal. Its second half mirrors its first. On the free path they also relax sideways, at right angles to the vector. No atom relaxes along the vector, and the plane keeps its smallest cell, so a lower route may exist. The strain lies along the normal, with the plane's lattice held. Every functional's energy is at r²SCAN's constant normal stress, and counts the work done against that, which is most of the strain's effect, so their agreement on it says little.", "method": "r²SCAN, with plane waves and PAW, in a leaning periodic cell of 12 atoms with no vacuum, and one slip plane in its 22 Å. The learned potential PET-MAD mapped 187 shifts, up to 1.6 Å to either side of the straight path, in the unstrained neutral crystal. Its lowest route gave the free path's starts. The plane waves faded out smoothly about a cutoff of 360 eV, with Gaussian smearing of 0.05 eV, and energies are taken to zero width. It was relaxed on 6×6×1 (generalised) k-points, and its energy is on 10×10×1 (generalised). The DFT code's search for lower electronic states ran on each final structure, and included magnetic ones. HSE06, PBEsol and LDA repeated the highest points as single points on r²SCAN's structures, at 300, 300 and 300 eV. The structures were scaled by 0.995 for PBEsol and 0.984 for LDA, which brings the pure host to that functional's own volume. HSE06 took the coarser mesh, and its energies add r²SCAN's change from that to the finer one. There is no spin–orbit coupling, and no vibration or temperature. Neighbours are listed out to 3.46 Å, or to 1.22 times the nearest one's distance if that is more.", "known_errors": "The energy of slip hasn't been checked against measurements. Cells half as long again moved six curves' tops by 0.3% on average. A search on a wider grid, with about four times the points, found no lower unbroken path for any of 20 curves drawn at random. The effect of strain or of carriers hasn't been checked against measurements.", "doubts": ["Some of these results are doubtful; see the notes after them."], "geometry_r2SCAN": {"vector_in_the_printed_cells_ang": [2.318, -4.014, 0.0], "its_length_ang": 4.635, "gap_between_the_atomic_planes_ang": 2.794}, "straight_path": {"highest_energy_mJ_per_m2": {"r2SCAN": 730, "HSE06": 765, "PBEsol": 595, "LDA": 624}, "agreement": "The methods agree on the sign. They span 170, or 25% of their mean size.", "its_share_of_the_vector": 0.5, "steepest_slope_r2SCAN_GPa": 5.46, "curve_r2SCAN": {"share_of_the_vector": [0.062, 0.125, 0.188, 0.25, 0.312, 0.375, 0.438, 0.5], "energy_mJ_per_m2": [14.4, 57.9, 132, 237, 373, 529, 670, 730], "restoring_stress_GPa": [0.99, 2.02, 3.09, 4.19, 5.12, 5.4, 3.91, 0.0], "expansion_along_the_normal_ang": [-0.01, -0.02, -0.04, -0.05, -0.06, -0.07, -0.06, -0.04], "gap_on_the_mesh_eV": [0.77, 0.76, 0.72, 0.69, 0.66, 0.56, 0.29, 0.03], "shortest_distance_across_the_plane_ang": ["In–Sb 2.80", "In–Sb 2.81", "In–Sb 2.83", "In–Sb 2.87", "In–Sb 2.93", "In–Sb 3.02", "In–Sb 3.16", "In–Sb 3.34"]}, "at_the_highest_point_r2SCAN": {"on_the_coarser_mesh_mJ_per_m2": 728, "nearest_inequivalent_atoms": [{"element": "In", "height_ang": -5.03, "neighbours_ang": "1 Sb at 2.810, 3 Sb at 2.818", "bader_charge_e": 0.5}, {"element": "Sb", "height_ang": -2.22, "neighbours_ang": "1 In at 2.810, 3 In at 2.862", "bader_charge_e": -0.46}, {"element": "In", "height_ang": -1.2, "neighbours_ang": "3 Sb at 2.862, 2 Sb at 3.341", "bader_charge_e": 0.57}, {"element": "Sb", "height_ang": 1.2, "neighbours_ang": "3 In at 2.874, 2 In at 3.341", "bader_charge_e": -0.62}, {"element": "In", "height_ang": 2.25, "neighbours_ang": "1 Sb at 2.798, 3 Sb at 2.874", "bader_charge_e": 0.51}, {"element": "Sb", "height_ang": 5.05, "neighbours_ang": "1 In at 2.798, 3 In at 2.815", "bader_charge_e": -0.52}], "cell_ang": [[4.635, 0.0, 0.0], [2.318, 4.014, 0.0], [-1.159, 2.007, 21.982]], "atoms_ang": ["Sb 2.318 1.338 1.422", "In 4.635 2.676 2.298", "Sb 4.635 2.676 5.095", "In 2.318 4.014 5.978", "Sb 2.318 4.014 8.788", "In 2.318 1.338 9.802", "Sb 1.159 3.345 12.208", "In 3.476 4.683 13.256", "Sb 3.476 4.683 16.055", "In 3.476 2.007 16.927", "Sb 3.476 2.007 19.727", "In 1.159 3.345 20.606"]}}, "free_path": {"highest_energy_mJ_per_m2": {"r2SCAN": 629, "HSE06": 673, "PBEsol": 489, "LDA": 513}, "agreement": "The methods agree on the sign. They span 184, or 32% of their mean size.", "its_share_of_the_vector": 0.5, "curve_r2SCAN": {"share_of_the_vector": [0.062, 0.125, 0.188, 0.25, 0.312, 0.375, 0.438, 0.5, 0.562, 0.625, 0.688, 0.75, 0.812, 0.875, 0.938], "energy_mJ_per_m2": [14.3, 57.3, 129, 228, 350, 480, 587, 629, 587, 480, 350, 228, 129, 57.3, 14.3], "restoring_stress_GPa": [1.0, 1.98, 2.96, 3.85, 4.47, 4.31, 2.79, 0.0, -2.79, -4.31, -4.47, -3.85, -2.96, -1.98, -1.0], "expansion_along_the_normal_ang": [-0.01, -0.02, -0.04, -0.07, -0.11, -0.15, -0.18, -0.18, -0.18, -0.15, -0.11, -0.07, -0.04, -0.02, -0.01], "move_to_the_side_ang": [-0.01, -0.05, -0.12, -0.2, -0.33, -0.49, -0.65, -0.74, -0.65, -0.49, -0.33, -0.2, -0.12, -0.05, -0.01], "gap_on_the_mesh_eV": [0.77, 0.76, 0.73, 0.7, 0.68, 0.53, 0.25, 0.0, 0.25, 0.53, 0.68, 0.7, 0.73, 0.76, 0.77], "shortest_distance_across_the_plane_ang": ["In–Sb 2.80", "In–Sb 2.81", "In–Sb 2.83", "In–Sb 2.87", "In–Sb 2.92", "In–Sb 3.00", "In–Sb 3.12", "In–Sb 3.28", "In–Sb 3.12", "In–Sb 3.00", "In–Sb 2.92", "In–Sb 2.87", "In–Sb 2.83", "In–Sb 2.81", "In–Sb 2.80"]}, "at_the_highest_point_r2SCAN": {"on_the_coarser_mesh_mJ_per_m2": 624, "nearest_inequivalent_atoms": [{"element": "In", "height_ang": -4.93, "neighbours_ang": "1 Sb at 2.808, 2 Sb at 2.816, 1 Sb at 2.831", "bader_charge_e": 0.5}, {"element": "Sb", "height_ang": -2.15, "neighbours_ang": "2 In at 2.807, 2 In at 2.889", "bader_charge_e": -0.46}, {"element": "In", "height_ang": -1.14, "neighbours_ang": "1 Sb at 2.806, 2 Sb at 2.889, 2 Sb at 3.284", "bader_charge_e": 0.58}, {"element": "Sb", "height_ang": 1.14, "neighbours_ang": "1 In at 2.831, 2 In at 2.907, 2 In at 3.284", "bader_charge_e": -0.63}, {"element": "In", "height_ang": 2.21, "neighbours_ang": "1 Sb at 2.794, 1 Sb at 2.831, 2 Sb at 2.907", "bader_charge_e": 0.52}, {"element": "Sb", "height_ang": 5.0, "neighbours_ang": "1 In at 2.794, 3 In at 2.816", "bader_charge_e": -0.52}], "cell_ang": [[4.635, 0.0, 0.0], [2.318, 4.014, 0.0], [-1.804, 1.635, 21.842]], "atoms_ang": ["Sb 2.543 1.468 1.491", "In 4.859 2.806 2.370", "Sb 4.934 2.849 5.163", "In 2.625 4.192 6.056", "Sb 2.272 3.988 8.835", "In 2.221 1.282 9.846", "Sb 0.671 3.063 12.129", "In 2.941 4.374 13.196", "Sb 3.082 4.455 15.985", "In 3.081 1.779 16.859", "Sb 3.072 1.774 19.658", "In 0.753 3.111 20.538"]}}, "perfect_crystal_r2SCAN": {"space_group": "F-43m (216)", "unstrained_cell_to_which_the_indices_refer": {"a_ang": 6.555, "b_ang": 6.555, "c_ang": 6.555, "alpha": 90.0, "beta": 90.0, "gamma": 90.0}, "bulk_modulus_at_fixed_shape_and_sites_GPa": 43, "unstrained_gap_eV": 0.03, "stress_xx_yy_zz_GPa_tension_positive": [-0.8, -0.8, -2.7], "atoms": [{"element": "Sb", "neighbours_ang": "1 In at 2.794, 3 In at 2.816", "bader_charge_e": -0.54}, {"element": "In", "neighbours_ang": "1 Sb at 2.794, 3 Sb at 2.816", "bader_charge_e": 0.54}]}, "notes_on_the_results": {"doubts": ["In HSE06 the DFT code warned of gap_may_close. That is a numerical caution on a cell with little or no gap, and not a finding."]}, "run_times": ["r²SCAN relaxation of the perfect crystal, in the DFT code (2 atoms): 9 s on 8 vCPUs (AMD EPYC).", "a search of paths of slip on the learned potential PET-MAD (6 atoms): 28 s on 16 vCPUs (Intel Xeon).", "r²SCAN single points of the perfect crystal, in the DFT code (12 atoms): 48 s on 8 vCPUs (Intel Xeon).", "r²SCAN relaxations and single points along a slip, in the DFT code, 3 runs (12 atoms): 225 to 898 s each on 16 vCPUs (AMD EPYC 9755, Intel Xeon).", "HSE06 single points on r²SCAN's structures, in the DFT code (12 atoms): 161 s on 16 vCPUs (Intel Xeon).", "PBEsol search for the perfect crystal's volume, in the DFT code (2 atoms): 16 s on 8 vCPUs (Intel Xeon).", "PBEsol single points on r²SCAN's structures, in the DFT code (12 atoms): 43 s on 16 vCPUs (AMD EPYC).", "LDA search for the perfect crystal's volume, in the DFT code (2 atoms): 14 s on 8 vCPUs (Intel Xeon).", "LDA single points on r²SCAN's structures, in the DFT code (12 atoms): 70 s on 16 vCPUs (AMD EPYC 9755)."]}